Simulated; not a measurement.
{"material": "amorphous Si₆₃Al₂₁Ta₁₆ oxide", "family": "silicate, aluminate and oxynitride glasses", "design": {"Al": 21, "Mg": 0, "Sr": 0, "La": 0, "Y": 0, "Sc": 0, "Ta": 16, "Ti": 0, "nitrogen": 0}, "nominal_atomic_percent": {"Si": 21.18, "Al": 7.06, "Ta": 5.38, "O": 66.39}, "method": "One small cell of this glass, which a learned potential quenched from the melt. r²SCAN in the DFT code relaxed the atoms without spin, in a cell whose volume the potential had set, and HSE06 was run on the result. A gap lies between a cell's highest filled and lowest empty levels at Γ, so tail and defect states count. The formation energy is from the elements' crystals and O₂ and N₂ molecules, with no correction. The quench is many orders of magnitude faster than any real melt's, and the glass has no hydrogen or pores, so a deposited film may be denser or lighter. This composition may crystallise or unmix when it is really melted.", "check_against_measurements": "None of these values has been checked against measurements.", "atoms_in_the_cell": {"Al": 6, "O": 53, "Si": 17, "Ta": 4}, "shows_crystalline_order": false, "formation_energy_ev_per_atom": -2.932, "r2scan_gap_ev": 3.338, "hse06_gap_ev": 4.536, "relaxation": {"converged": true, "steps": 10, "energy_change_ev": -0.185, "largest_force_left_ev_per_angstrom": 0.022}, "structure_from_the_learned_potential": {"cubic_cell_side_angstrom": 10.708, "positions_angstrom": {"Al": [[3.075, 5.233, 4.726], [1.384, 2.001, 0.484], [8.171, 5.479, 0.242], [1.3, 0.696, 3.472], [1.648, 7.658, 0.135], [2.762, 3.763, 9.356]], "O": [[5.952, 6.295, 6.536], [10.049, 0.994, 6.319], [2.121, 7.209, 9.208], [8.567, 9.517, 10.294], [10.408, 1.781, 0.206], [2.177, 3.677, 0.564], [10.093, 3.057, 4.681], [5.469, 8.584, 2.489], [10.381, 0.2, 8.773], [4.536, 6.45, 0.87], [8.016, 1.47, 4.766], [8.657, 7.086, 6.3], [4.226, 4.12, 5.371], [1.195, 4.725, 8.541], [1.493, 6.186, 1.032], [1.748, 0.714, 1.627], [10.085, 2.72, 8.566], [3.122, 6.212, 6.962], [4.052, 6.837, 4.739], [6.398, 9.766, 8.722], [6.47, 0.316, 3.049], [2.365, 1.852, 9.691], [0.145, 8.458, 0.053], [6.575, 5.438, 10.179], [1.822, 2.203, 4.149], [1.729, 0.176, 7.183], [8.042, 1.146, 9.593], [2.682, 8.723, 1.095], [8.151, 4.757, 1.825], [3.812, 9.972, 9.019], [10.345, 9.16, 6.806], [9.196, 4.813, 7.409], [6.599, 3.753, 6.92], [6.662, 3.031, 3.098], [4.013, 4.971, 9.506], [10.315, 0.575, 3.745], [3.438, 2.954, 7.826], [4.624, 8.491, 6.997], [7.847, 4.894, 4.597], [6.01, 5.668, 3.052], [5.083, 7.504, 9.326], [2.285, 9.955, 3.487], [0.538, 6.774, 7.062], [9.515, 4.831, 10.023], [1.481, 4.705, 5.086], [9.363, 7.587, 8.739], [3.112, 5.341, 2.861], [8.551, 7.136, 0.512], [0.788, 4.096, 2.652], [5.456, 1.774, 4.998], [4.198, 0.039, 1.778], [6.363, 10.396, 0.527], [4.779, 1.02, 7.286]], "Si": [[9.371, 8.135, 10.297], [0.866, 3.517, 4.195], [7.311, 10.407, 9.926], [9.666, 1.463, 9.526], [5.004, 8.92, 8.551], [9.879, 7.658, 7.22], [10.122, 4.315, 8.66], [4.486, 6.994, 6.386], [7.251, 4.536, 3.094], [0.085, 10.639, 7.249], [2.744, 10.073, 1.935], [5.68, 10.171, 1.955], [1.892, 4.857, 1.747], [1.772, 6.294, 7.963], [6.652, 1.642, 3.943], [9.61, 1.499, 4.85], [5.095, 6.029, 10.067]], "Ta": [[5.004, 2.87, 6.485], [3.166, 0.856, 8.19], [7.679, 5.388, 6.369], [4.687, 6.842, 2.661]]}}, "structure_relaxed_by_dft": {"cubic_cell_side_angstrom": 10.708, "positions_angstrom": {"Al": [[3.049, 5.255, 4.71], [1.381, 1.967, 0.48], [8.215, 5.512, 0.244], [1.281, 0.667, 3.466], [1.65, 7.67, 0.164], [2.783, 3.738, 9.381]], "O": [[5.929, 6.263, 6.533], [10.03, 1.011, 6.298], [2.092, 7.23, 9.219], [8.593, 9.538, 10.293], [10.399, 1.762, 0.214], [2.195, 3.657, 0.568], [10.089, 3.066, 4.649], [5.46, 8.59, 2.514], [10.362, 0.189, 8.767], [4.649, 6.444, 0.881], [8.007, 1.515, 4.757], [8.634, 7.064, 6.381], [4.191, 4.15, 5.4], [1.202, 4.728, 8.541], [1.482, 6.161, 0.987], [1.746, 0.681, 1.627], [10.089, 2.7, 8.57], [3.124, 6.207, 7.002], [4.015, 6.847, 4.758], [6.405, 9.757, 8.727], [6.483, 0.347, 3.023], [2.355, 1.853, 9.684], [0.183, 8.532, 0.111], [6.628, 5.442, 10.129], [1.804, 2.183, 4.137], [1.69, 0.197, 7.146], [8.024, 1.15, 9.606], [2.733, 8.668, 1.164], [8.161, 4.801, 1.843], [3.813, 9.961, 9.021], [10.327, 9.163, 6.773], [9.176, 4.749, 7.388], [6.549, 3.732, 6.927], [6.665, 3.073, 3.078], [4.027, 4.964, 9.547], [10.298, 0.569, 3.728], [3.488, 2.918, 7.876], [4.637, 8.473, 7.0], [7.854, 4.905, 4.61], [6.021, 5.721, 3.093], [5.085, 7.492, 9.323], [2.279, 9.943, 3.507], [0.532, 6.77, 7.062], [9.545, 4.846, 10.008], [1.473, 4.701, 5.057], [9.445, 7.616, 8.78], [3.12, 5.382, 2.844], [8.603, 7.155, 0.525], [0.804, 4.078, 2.629], [5.441, 1.818, 4.956], [4.192, 0.047, 1.794], [6.356, 10.351, 0.526], [4.615, 0.958, 7.114]], "Si": [[9.424, 8.168, 10.335], [0.866, 3.504, 4.174], [7.325, 10.395, 9.938], [9.657, 1.446, 9.536], [5.014, 8.914, 8.55], [9.892, 7.674, 7.248], [10.127, 4.302, 8.651], [4.472, 6.98, 6.385], [7.258, 4.576, 3.095], [0.046, 10.648, 7.23], [2.746, 10.055, 1.968], [5.672, 10.166, 1.962], [1.892, 4.852, 1.725], [1.769, 6.298, 7.985], [6.655, 1.676, 3.918], [9.607, 1.511, 4.82], [5.142, 6.015, 10.048]], "Ta": [[4.971, 2.868, 6.455], [3.127, 0.825, 8.177], [7.671, 5.385, 6.391], [4.675, 6.858, 2.646]]}}, "run_times": ["a learned potential's quench at 7 K/ps in LAMMPS, 4 melts to a run, 4 runs (401 to 402 atoms): 3,712 to 3,845 s each on 4 vCPUs (AMD EPYC).", "a learned potential's quench of 6 small cells in LAMMPS (80 atoms): 213 s on 4 vCPUs (AMD EPYC).", "r²SCAN relaxation, 6 runs (80 to 81 atoms): 29 to 104 s each on 16 vCPUs (AMD EPYC, Intel Xeon).", "r²SCAN single point, 6 runs (80 to 81 atoms): 7 to 15 s each on 16 vCPUs (AMD EPYC, Intel Xeon).", "HSE06 single point, 6 runs (80 to 81 atoms): 13 to 20 s each on 16 vCPUs (AMD EPYC, Intel Xeon)."]}